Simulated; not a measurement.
{"what": "One Ar atom of 25 eV hits bare Si₀.₅Ge₀.₅(100), with buckled dimers (p(2×2)), along the normal, as an ion from a plasma would", "aimed_at": "point 1 of an evenly scattered sequence", "series": "Other records change one of the energy, the projectile, the angle, the aim and the surface.", "method": "Born–Oppenheimer dynamics on r²SCAN forces from plane-wave PAW DFT in VASP, at a cutoff of 400 eV, with the PAW files Si_GW, Ge_d, H_GW and Ar_GW, the Γ point, Gaussian smearing of 0.08 eV and no dipole correction. Our script moved the atoms by velocity Verlet, with a varying time step. The slab was relaxed in r²SCAN, to forces of 0.04 eV/Å, and starts at rest, with no thermal or zero-point motion. The Ar arrives as a neutral atom with 25 eV far from the surface, and stands for an ion that has been neutralised on its way in. The atoms at the slab's back are on weak springs, with friction and a mass of at least 16 daltons, so that they take up the shock as a deep solid would. Atoms over 6.3 Å to the side of the first contact have a weaker friction, which takes up what would have spread sideways, unless the projectile has touched them or they're off their sites. Spin-polarised states are tried as atoms come loose. They're also tried every 70 steps while a bond is broken. If a trial's state is lower, and the atom or group that gains the moment is loose, that gets the difference back as motion, having been pulled back by too high a state. Otherwise the difference is lost. Whatever comes clear of the slab is taken out of the cell, and its energy is corrected for the rest of its way by calculating it and the slab apart. The run ends 60 fs after the last atom had 1 eV or was on its way out, or at a limit of time or steps. It goes on for up to 510 fs after the hardest collision while a halogen, or a projectile heavier than He, is driven in and most of the energy is potential, since it may then rebound. This one first stopped at 247 fs, and was continued in case a displaced atom had been slow only at its turning point. If a bond has changed, an atom other than H is over 2 Å from its place, or the slab has gained or lost an atom, it's then relaxed with its back held, which is a sudden quench.", "surface": "The slab was cut from the bulk crystal, with 7 atomic layers and an H-capped back. The lowest 2 layers and their H are held. The alloy is one random arrangement, with each layer half Ge and every dimer Si–Ge, whereas Ge gathers at a real face. For this impact it was repeated sideways, to 2 times the area. The cell is Ge₅₆Si₅₆H₃₂, over 245 Å², and 9.5 Å thick. Here only 64 atoms count as its back, and the rest are free.", "known_errors": "This is one trajectory, and no yield or mean. The first collision changes smoothly with the aim and the energy, but what leaves and what damage stays can change wholly with a shift of a few tenths of an Å, as a real surface's vibrations would bring. The surface is undamaged, where one under a plasma is soon disordered. The electrons stay in their ground state, so an ion's neutralisation energy and any heating of the electrons are left out. Along the part of its path that lies no more than 1 Å outside the slab, Lindhard and Scharff's formula puts the projectile's loss to them at 1.2 eV (5% of its energy), which is only a rough guide for so slow an atom. The usual cells' sizes and frictions were tested with the learned potential NEP89 and a ZBL repulsion, on 780 impacts of Ar at 25 to 75 eV on 13 surfaces, against cells of about 800 to 1,500 atoms, which for the amorphous ones were wider but no deeper. The projectile's fate was the same in 97%, and the energy that it kept differed by a mean 0.4% of the impact's. Where either cell lost an atom off its top, both lost as many in about 70%. The counts of broken bonds differed by 28% of their mean. This sort of impact hasn't been checked against measurements.", "depths": "Depths count down from the host's top, which is the highest atom of its own elements in the slab at rest, outside any loose molecule, and are negative above that. Bonds are judged by distance.", "first_atoms_near_the_line_of_flight_in_r²SCAN": [{"atom": "Ge", "depth_Å": 0.0, "off_the_line_by_Å": 0.8, "bonded_to": "2 Ge and 1 Si", "its_shortest_bond_Å": 2.46, "Bader_charge_e": 0.07}, {"atom": "Ge", "depth_Å": 1.46, "off_the_line_by_Å": 1.81, "bonded_to": "3 Ge and 1 Si", "its_shortest_bond_Å": 2.35, "Bader_charge_e": -0.14}, {"atom": "Ge", "depth_Å": 1.72, "off_the_line_by_Å": 1.97, "bonded_to": "1 Ge and 3 Si", "its_shortest_bond_Å": 2.38, "Bader_charge_e": -0.32}, {"atom": "Si", "depth_Å": 4.3, "off_the_line_by_Å": 1.89, "bonded_to": "3 Ge and 1 Si", "its_shortest_bond_Å": 2.36, "Bader_charge_e": 0.31}], "outcome_in_r²SCAN": "The Ar is reflected, and keeps 4.76 eV (19.0% of its energy). Nothing else leaves within 538 fs. Once relaxed, atoms of the slab that have moved by over 1 Å: 1 Ge and 1 Si (the deepest began 0.9 Å beneath the host's top). The furthest move is 4.67 Å. Bonds between its remaining atoms that are broken: 2 Ge–Ge, 1 Ge–Si and 1 Si–Si. New ones: 2 Ge–Si, 2 Si–Si and 1 Ge–Ge (2.38 to 2.66 Å).", "the_trajectory_in_r²SCAN": {"fs": 538, "steps": 204, "the_projectile's_greatest_depth_Å": -0.1, "its_closest_approaches_Å": {"Ge": 1.58, "Si": 1.85}, "falls_to_a_lower_electronic_state": ["0.04 eV at 144 fs"], "what_came_clear": [{"what": "Ar", "through": "the top", "clear_after_fs": 187, "kinetic_energy_far_away_eV": 4.76, "degrees_from_the_normal": 25, "turned_by_degrees": 155, "cost_of_the_rest_of_its_way_when_taken_out_eV": 0.01}], "greatest_kinetic_energy_of_one_of_the_slab's_atoms_eV": {"Si": {"in_the_trajectory": 3.01, "from_a_head-on_collision_of_two_free_atoms": 24.24}, "Ge": {"in_the_trajectory": 12.46, "from_a_head-on_collision_of_two_free_atoms": 22.89}}, "where_the_energy_is_at_the_end_eV": {"the_motion_of_all_that_left": 4.76, "the_motion_of_all_that_stayed": 4.85, "potential_energy": 8.95, "taken_up_by_friction": 6.58, "lost_in_changes_of_electronic_state": 0.05, "lost_by_the_total's_error": -0.18}, "some_steps": {"columns": ["fs", "the projectile's depth, Å", "its kinetic energy, eV", "its nearest atom, Å", "the slab's kinetic energy, eV", "the potential energy, eV"], "rows": [[1.2, -3.77, 24.99, "Ge 3.85", 0.0, 0.01], [7.1, -3.12, 24.86, "Ge 3.22", 0.0, 0.13], [13.1, -2.47, 24.14, "Ge 2.60", 0.0, 0.87], [19.2, -1.82, 21.16, "Ge 2.02", 0.1, 3.75], [26.2, -1.2, 11.34, "Ge 1.59", 2.47, 11.26], [28.0, -1.08, 8.89, "Ge 1.58", 4.51, 11.71], [35.9, -0.79, 8.54, "Ge 2.02", 12.31, 4.11], [45.7, -0.58, 9.63, "Ge 2.93", 12.88, 2.54], [74.6, -0.14, 7.64, "Si 2.16", 10.59, 6.85], [116.0, -1.05, 4.42, "Ge 2.97", 8.69, 11.93], [143.8, -2.21, 4.63, "Ge 3.24", 5.61, 14.6], [184.7, -3.98, 4.76, "Ge 4.22", 4.65, 14.75], [226.4, null, null, null, 5.69, 13.21], [520.4, null, null, null, 5.25, 8.85]]}}, "the_hardest_collision": {"about": "The step with the greatest force on the projectile, before anything had left. Its potential energy counts from the slab at rest and the projectile far away, and is a single point in each method on r²SCAN's structures. ", "fs": 28.0, "depth_Å": -1.08, "nearest_atom": "Ge", "distance_Å": 1.58, "r²SCAN_force_eV_per_Å": 38.8, "the_projectile's_kinetic_energy_eV": 8.89, "potential_energy_eV": {"r²SCAN": 11.71, "r²SCAN+rVV10": 11.56, "PBEsol": 11.09, "RPBE": 12.14}, "the_methods'_spread": "1.05 eV, which is 4% of the impact's energy", "potential_energy_in_tests_eV": {"r²SCAN with more k-points": 12.03}}, "afterwards": {"about": "The slab was relaxed in r²SCAN to forces of 0.07 eV/Å, which can leave a few tenths of an eV of strain. The lasting energy is that of this slab, and of each atom or group that was taken out, relaxed and at rest, over the untouched slab's and the free projectile's. The other methods' are single points on r²SCAN's structures. One k-point couples the damage to its periodic images, so each method's value includes +0.29 eV, by which a shifted 2×2 mesh changes r²SCAN's on the same structures.", "lasting_energy_eV (negative is downhill)": {"r²SCAN": 1.65, "r²SCAN+rVV10": 1.64, "PBEsol": 1.51, "RPBE": 1.35}, "methods_on_its_sign": "they agree", "starting_places_with_no_like_atom_within_1_Å": "1 Ge and 1 Si", "the_furthest_moves_of_over_1_Å": ["Si from -2.26 2.05 -0.95 to -3.90 6.26 0.24", "Ge from -0.47 0.65 0.00 to -2.95 3.44 0.10"]}, "starting_structure": {"about": "36 atoms at and beneath the first contact, relaxed in r²SCAN. All places are in Cartesian Å, with x and y from the aim, and z from the host's top. The line of flight crosses x = y = 0 at z = 1.96.", "cell": [[11.067, 11.067, 0.0], [-11.067, 11.067, 0.0], [0.0, 0.0, 23.5]], "r²SCAN_gap_on_these_k-points_eV": 0.59, "atoms": ["Ge -0.47 0.65 0.00", "Ge -5.33 -0.61 -0.01", "Ge 5.74 -0.61 -0.01", "Ge 0.20 5.04 -0.07", "Ge 0.20 -6.02 -0.07", "Si 2.00 3.64 -0.92", "Si -3.51 -1.97 -0.94", "Si -2.26 2.05 -0.95", "Si 3.27 -3.50 -0.97", "Ge -4.41 1.23 -1.45", "Ge 6.66 1.23 -1.45", "Ge -1.35 -1.20 -1.46", "Ge 4.16 4.36 -1.48", "Si 1.19 -4.32 -1.54", "Ge 1.24 1.53 -1.72", "Si -1.43 4.09 -1.74", "Si 4.11 -1.46 -1.75", "Si -4.31 -4.00 -1.75", "Ge -0.06 -2.76 -2.89", "Ge 5.37 2.75 -2.92", "Si -2.87 -5.50 -2.92", "Si -2.87 5.57 -2.92", "Si 2.69 0.03 -2.97", "Ge -2.88 0.03 -3.10", "Ge 2.64 -5.50 -3.13", "Ge 2.64 5.56 -3.13", "Si -0.13 2.80 -3.23", "Si 5.42 -2.75 -3.23", "Si 1.32 -1.35 -4.30", "Ge -1.52 -4.12 -4.38", "Si 4.00 1.40 -4.41", "Si -1.47 1.39 -4.48", "Ge -4.31 -1.32 -4.57", "Ge 1.24 4.17 -4.58", "Ge -0.07 -0.02 -5.75", "Ge 2.66 -2.71 -5.78"]}, "run_times": ["r²SCAN relaxation in VASP (144 atoms): 4,425 s on 32 vCPUs (AMD EPYC).", "single points of a free atom or molecule in VASP, in several spin states (r²SCAN) (1 atoms): 32 s on 16 vCPUs (AMD EPYC).", "a leg of a r²SCAN trajectory in VASP, 4 runs (145 atoms): 3,993 to 7,335 s each on 32 vCPUs (AMD EPYC, Intel Xeon).", "r²SCAN relaxation in VASP, after an impact, 2 runs (144 atoms): 5,041 to 7,032 s each on 32 vCPUs (AMD EPYC).", "single points in VASP (r²SCAN, r²SCAN+rVV10, PBEsol, RPBE), 3 runs (144 to 145 atoms): 565 to 1,728 s each on 32 vCPUs (AMD EPYC, Intel Xeon).", "single points of a free atom or molecule in VASP, in several spin states (r²SCAN, r²SCAN+rVV10, PBEsol, RPBE) (1 atoms): 54 s on 16 vCPUs (AMD EPYC).", "single point in VASP (r²SCAN), 3 runs (144 to 145 atoms): 629 to 1,541 s each on 32 vCPUs (AMD EPYC).", "r²SCAN single point in VASP, with Bader's charges by critic2 (144 atoms): 305 s on 32 vCPUs (AMD EPYC)."]}